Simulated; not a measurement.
{"film": "amorphous In–Ga–Zn oxide (In:Ga:Zn = 3:1:2)", "defect": "an added O₂ molecule", "series": "O₂ molecules in amorphous In–Ga–Zn oxide (In:Ga:Zn = 3:1:2), from site to site", "method": "Plane-wave PAW DFT in our DFT code, at the one k-point (¼, ¼, ¼) and at the film's own fixed lattice. r²SCAN found the structures, with the middle of a smooth cutoff at 330 eV in the searches and then at 540 eV. HSE06, DD-PBE0 and HISS are single points at those structures, at 510 eV. DD-PBE0 has 1/ε∞ = 0.26 of exact exchange, by the film's calculated ε∞, and HISS is a double range-separated hybrid. An even number of electrons was relaxed without spin, and then tested for a lower magnetic state in r²SCAN, but not in the hybrids. \"HSE06, relaxed\" is no single point, but has each structure converged again in HSE06. At each charge DFT relaxed starting structures about the site. Where a first round of those gave a form of the wanted sort, with an even number of electrons, a learned potential proposed more. The lowest form of that sort was taken, which needn't be the lowest in the cell. Where hops were searched, it then settled, step by step, into any lower minimum that it reaches with its charge kept, either over less than 0.2 eV or, if that minimum is no hop away, by a way no higher than its lowest hop. The film wasn't annealed about it. The two added O stay bonded: as a molecule at 0, a superoxide at −1 and a peroxide at −2. Unlike other even forms, the molecule was relaxed with spin, as a triplet, and has to keep at least 1.4 of its spin of 2 on its own atoms. Two separate added O may lie lower, and so may the charge −4, as two oxide ions. The first starts lay within about 3.5 Å of the chosen O, and were followed wherever they relaxed to. No dispersion correction was added, which would lower a molecule's energy in the film. Its turning and rattling are treated as harmonic vibrations, which is crude in a wide void. A hop moves the defect by over 1.5 Å, or changes which anions are bonded to each other. It keeps its charge all the way, and in r²SCAN has a barrier back of at least 0.15 eV. Ways on which the charge leaves for a band weren't aimed at, and don't count. A hop may only cross the void that it's in, and leaving that can take several times as much, so the lowest doesn't show how mobile it is. It starts beside its cell's widest void, so the barriers to leaving that are probably higher than those between narrower places. Only the triplet's moves to other voids were aimed at, and at most sites only to those in which the molecule has at least 1.6 of its spin. That shuts out narrow voids, and any where it shares its spin with the film's O. A way counts if it keeps 1.4 at every minimum, though it may have less at a saddle. Splitting, or bonding to the film's O as a singlet, may be easier. A hop's barrier is r²SCAN's highest saddle over the start, with no zero-point energy or correction for images. Where it has several, those within 0.1 eV of that one were tested too, and some lower ones, as where its prefactor is large. Its rate adds the waiting time over any of them that lengthens the wait by a quarter or more in some method. An untested one may still be the slowest. A rate is along that one way, and counts no time in any minimum but the start. A hop's end may fall further. A single hop may be undone, so these aren't the activation energies of diffusion. Climbing-image nudged elastic bands (NEBs) ran towards the likeliest neighbouring minima. A saddle was sought at each hump, and any that converged was relaxed down both sides, until saddles, or NEBs with no hump, joined the two ends, or a few rounds had run. The lowest hops found are given, with each sort of end in turn. Rates are from harmonic transition-state theory with quantum modes and no thermal expansion, times Skodje and Truhlar's tunnelling factor for a parabolic barrier. A prefactor is one saddle's rate divided by exp(−barrier/kT), so it includes the zero-point energy, which the barrier leaves out. Every method's rate has r²SCAN's prefactor, in which any other mode within 15 cm⁻¹ of zero counts as 15. The modes are the whole cell's, at the lower cutoff. Structures and charges are r²SCAN's. A way that was still unjoined after a few rounds of NEBs was dropped, unless those put it under every joined hop, in which case more were run. In, Ga and Zn count as bonded to O, F or N within 2.65, 2.35 and 2.5 Å, and to Cl within 0.35 more. Two anions are bonded within 2.1 Å, or 2.3 with Cl. A metal's count of O leaves out an added O₂. Its bond to O is broken or made if it passes that length by 0.15 Å on both sides.", "film's_making": "The film is modelled by 7 cubic, periodic and stoichiometric cells of 168 atoms, with no surface and no hydrogen of their own. A learned potential cooled each from a melt, at 10 K/ps from 1,900 to 700 K, at no pressure. 1 more of this film's cells was dropped for beginning to crystallise. r²SCAN relaxed the cells to zero pressure, though a cube keeps a shear stress of about 1 GPa, and aged them: it put a vacancy (neutral, and +2) or a proton at each O, or a hydride beside each metal atom, relaxed, undid that and relaxed again, and kept any form that was over 0.04 eV lower with no O–O or metal–metal bond. A wider search can still find lower ones. A sputtered or ALD film isn't made so, and its structure may differ.", "known_errors": "At 14 sites of seven such defects in two compositions, r²SCAN's search was repeated with about twice the starts and paths. Two, of F and Cl in an O's place, found lower starts and hadn't ended. Of the others' 14 lowest barriers, eight stayed within 0.05 eV, and six fell, by 3 to 23%, so a lower hop is often missed. Converged again in cells four times as large, in r²SCAN at the lower cutoff, 13 barriers moved by 0.06 eV (root mean square; 4% of their mean), and one of them by about 20%. Another, which moves 26 atoms, didn't converge there. At the same structures, 94 r²SCAN barriers, none of them O₂'s, differed in VASP by 0.05 eV (root mean square; 4% of their mean), and the oxide ion's by 9%. Against the RPA at the same structures, 131 barriers of F, Cl, N₂ and the oxide ion differed by 8% in r²SCAN, 4% in HSE06, 5% in DD-PBE0 and 14% in HISS (root mean squares, over their mean of 1.3 eV). These defects' prefactors weren't tested, and nor was the harmonic approximation.", "lab_check": "We know of no measured barrier or rate that is surely this defect's, so these values are unchecked.", "cell": {"atoms": "In36 Ga12 Zn24 O96", "side_Å": 12.87, "film's_density_g/cm³": 6.19}, "site": "cell 2, site 152, an O that was chosen beside its cell's widest void", "charges": [{"charge": "0", "start": {"it_is": "a triplet O₂ molecule", "bonds": ["O–O at 1.213 Å"], "its_anions": [{"atom": "O", "its_metals_(and_how_many_O_each_has)": "Zn at 2.45 Å (4 O)", "Bader_charge_e": -0.08, "spin": 0.89}, {"atom": "O", "its_metals_(and_how_many_O_each_has)": "none", "Bader_charge_e": -0.07, "spin": 0.89}]}, "other_charges'_lowest_forms,_with_electrons_at_the_conduction_edge": {"−1": {"away_Å": 0.6, "over_this_start,_with_that_move_but_no_barrier_eV": {"r²SCAN": -0.03, "HSE06": -0.23, "DD-PBE0": -0.57, "HISS": -0.56, "HSE06, relaxed": -0.25}}, "−2": {"away_Å": 5.3, "over_this_start,_with_that_move_but_no_barrier_eV": {"r²SCAN": -0.16, "HSE06": -0.5, "DD-PBE0": -1.19, "HISS": -1.59, "HSE06, relaxed": -0.54}}}, "search": "12 relaxations at neighbouring places, 6 NEBs and 7 saddles, some of which may be the same", "hops": "None with a converged saddle, and its charge and spin kept all the way, was found within about 3.5 eV, which doesn't show that there is none.", "notes": ["In r²SCAN, HSE06, DD-PBE0, HISS and relaxed HSE06, another charge's lowest form lies under this one, so it may sooner change its charge in a film that has free electrons. Doing so in place may take more."]}], "note_on_the_runs": "A run of rough relaxations has up to four, with the time of all and the steps of the longest.", "run_times": ["rough r²SCAN relaxations of a search, in our DFT code, 3 runs (170 atoms): 784 to 3,449 s each on 8 vCPUs (AMD EPYC, Intel Xeon).", "rough r²SCAN bands, with their saddles and descents, in our DFT code, 6 runs (170 atoms): 731 to 8,623 s each on 8 vCPUs (AMD EPYC, AMD EPYC 9755, Intel Xeon)."]}